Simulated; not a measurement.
{"formula": "Mg3Cu2Al7", "space_group": "R-3m", "property": "Bader charges", "method": {"name": "r²SCAN, with Bader's analysis of the density", "program": "our DFT code", "known_error": "In our tests on over 100 crystals, our DFT code's and VASP's mean charges of an element differed by 0.01 e in the median, and by about 0.3 e at most, in perchlorates, where our DFT code's match a calculation with all the electrons."}, "notes": ["Sites are numbered by element in the order of the structure's list, and are given only where an element's atoms differ by 0.05 e or more.", "A Bader charge is not an oxidation state: in a salt it's usually smaller, and in an alloy it also counts how the atoms share the space.", "Our own script averages the atoms' charges, and gives any maximum of the density on a bond between two like atoms of a non-metal or metalloid to those atoms.", "Electrons between the atoms, as in an electride, count as an atom's unless the density has a maximum there."], "values": {"mean_charges_e": {"Mg": 1.57, "Cu": -2.45, "Al": 0.03}, "charges_of_unlike_sites_e": {"Al1": -0.53, "Al2": 0.12}, "mean_basin_volumes_Å3": {"Mg": 7.0, "Cu": 26.1, "Al": 18.9}}, "structure": {"cell": {"a": 5.385, "c": 24.589}, "sites": [["Mg", "3a", 0, 0, 0], ["Mg", "6c", 0, 0, 0.1431], ["Cu", "6c", 0, 0, 0.334], ["Al", "3b", 0, 0, 0.5], ["Al", "18h", 0.1647, 0.8353, 0.2541]], "relaxed_in": "r²SCAN", "starting_structure": "a guess, made by putting other elements into another crystal's structure, and relaxing or resizing it with learned potentials"}, "ground_state": {"method": "r²SCAN", "program": "our DFT code", "energy_above_hull_meV_per_atom": 81, "magnetic_order": "none"}, "run_times": {"this_property": ["Our DFT code, r²SCAN single point with Bader charges (12 atoms, 500 k-points): 76 s on 4 vCPUs (Intel Xeon)."]}}